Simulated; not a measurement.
{"formula": "NiIrSb", "space_group": "P4/nmm", "property": "orbital make-up of the electronic states", "method": {"name": "r²SCAN, with Löwdin's projections of the states", "program": "our DFT code", "known_error": "In our tests on 61 crystals, our DFT code and VASP agreed within 0.05 eV on a centre and 1 point on a share nine times in ten, but another choice of orbitals often changes a share by 10 to 60% of itself, and typically moves a centre by 0.1 eV, or by 0.3 for an early metal's d and 0.7 for a metal's p."}, "notes": ["Our DFT code projects the states on free atoms' orbitals, made orthogonal by Löwdin's method, and our own script averages over energy, so counts and shares are approximate.", "A shell's centre is the mean energy of the middle 80% of its filled states, over all its element's atoms, and its marks are the means around their 10% and 90% points. Its count includes its share of the bonds, so a formally empty shell has one too.", "Energies are from the Fermi level, and states are counted down to −12 eV, or −17 for Sb 5s and Sb 5p. A shell may have gaps between its marks, so its centre is a mean and needn't be a level. Weight in a distant band can pull a mark far out, and the centre too.", "Densities of states are of both spins, and are converged to about 5%, except beside narrow peaks and in dips. Those at the Fermi level are averaged over about 0.1 eV, so beside a steep edge they take in its tail.", "The rest of the states lies in shells that aren't named, such as most elements' outer s, or in no orbital, as between the atoms. Most metals' empty p shells aren't projected on, so their neighbours' counts and shares take in part of that weight.", "These states are calculated without spin–orbit coupling, which would split Ir 5d and Sb 5p."], "structure": {"origin_choice": 2, "cell": {"a": 3.801, "c": 6.417}, "sites": [["Ni", "2a", 0.75, 0.25, 0], ["Ir", "2c", 0.25, 0.25, 0.3446], ["Sb", "2c", 0.25, 0.25, 0.7426]], "relaxed_in": "r²SCAN", "starting_structure": "a guess, made by putting other elements into a known structure and scaling its cell"}, "values": {"filled_shells": {"Ni 3d": {"electrons_per_atom": 9.0, "centre_eV": -2.05, "lower_mark_eV": -4.0, "upper_mark_eV": -0.8}, "Ir 5d": {"electrons_per_atom": 8.3, "centre_eV": -2.88, "lower_mark_eV": -5.6, "upper_mark_eV": -1.0}, "Sb 5s": {"electrons_per_atom": 1.5, "centre_eV": -11.3, "lower_mark_eV": -12.5, "upper_mark_eV": -6.8}, "Sb 5p": {"electrons_per_atom": 3.4, "centre_eV": -5.4, "lower_mark_eV": -7.4, "upper_mark_eV": -2.5}}, "states_at_the_fermi_level_per_eV_per_atom": 0.12, "mean_states_per_eV_per_atom_in_ranges_from_the_fermi_level": {"−1.5 to 0 eV": 1.12, "−0.3 to 0 eV": 0.15, "0 to 0.3 eV": 0.15, "0 to 1.5 eV": 0.48}, "shares_at_the_fermi_level_percent": {"Ni 3d": 36, "Ir 5d": 31, "Sb 5p": 21, "Sb 5s": 5, "the rest": 6}, "states_at_the_fermi_level_per_eV_per_atom_of_its_element": {"Ni 3d": 0.13, "Ir 5d": 0.12, "Sb 5s": 0.02, "Sb 5p": 0.077}}, "ground_state": {"method": "r²SCAN", "program": "our DFT code", "energy_above_hull_meV_per_atom": 258, "magnetic_order": "none"}, "notes_on_the_results": {"notes": ["Within 1.5 eV of the Fermi level the density of states, per eV and atom and averaged over about 0.1 eV, is highest (2.30) at −1.15 eV. It stays above half of that from −2.93 to −0.63 eV, which reaches beyond those 1.5 eV. Within 1.5 eV of the Fermi level it is lowest (0.12) at the Fermi level."]}, "run_times": {"this_property": ["Our DFT code, r²SCAN single point with density of states (6 atoms, 486 k-points, 2,890-point k-mesh for the density of states): 40 s on 4 vCPUs (AMD EPYC)."]}}